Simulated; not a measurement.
{"material": "I4/mcm W₂B(211) on P2₁/c NdS₂(100)", "family": "metals on semiconductors and insulators", "design": {"substrate": "NdS2", "film": "W2B", "fit": 1}, "method": "One abrupt interface between two stoichiometric slabs in vacuum, at 0 K, with the film strained to the substrate. Indices are on the axes of each space group's standard setting. Each crystal was relaxed beforehand in r²SCAN+rVV10 in VASP. The learned potential PET-MAD ranked its faces and endings, and with D3 chose the arrangement, and but for magnetic metals and some other magnets set the film's thinning and inner displacements and each slab's far face, which DFT holds as they are. r²SCAN+rVV10 in our DFT code (PAW, 480 eV, dipole correction) relaxed up to 6 Å on each side of the interface, and the same atoms of each slab alone, for up to three pairs of endings. The values are those of the pair with the highest work of separation less the cost of its two cuts, which is the potential's less what the bare slabs gain in DFT. Band edges are those of the unstrained bulk crystals in HSE06, plus any spin–orbit shift from r²SCAN in VASP, lined up by the atoms' potentials in each slab's middle, and followed to the interface along any field there.", "check_against_measurements": {"summary": "The barriers were compared with published measurements on 249 pairs, whatever face was measured and with a pair's two barriers related by its measured gap, and were 0.45 eV off for electrons and 0.53 for holes (root mean square), with the largest misses on wide gaps. Their differences between two substrates under one metal beat predicting none, though for electrons only narrowly without the gaps of over 5 eV, but those between two metals on one substrate didn't: they were 0.44 eV off against 0.38, though 70% of those measured at 0.2 eV or more had the right sign. The works were compared with those of 62 pairs, mostly from liquid drops on ceramics or glass and then raised by 28% (the median by which the solid metals' calculated surface energies exceed their liquids' measured surface tensions), and were 0.76 J/m² too high on average, most of all on nitrides, SiC and diamond, and their differences were worse than predicting none (1.04 against 0.54 J/m²). The dipole is unchecked. Where two metals' barriers were calculated to differ by 0.65 eV or more, the measured difference was typically a third of that, so a ranking of metals is the calculation's, and may not hold in real contacts. The 25 electron barriers that were calculated at 0.6 eV or less, with 1.5 eV or more for holes, were 0.5 eV too low on average. About a fifth of the library was added after this comparison: most of its magnets, ordered alloys and semimetals, every crystal of over 24 atoms, and those with Pr, Nd or a noble gas. Eleven electron barriers with those metals, seven of them Cr's, were then 0.77 eV off, or 0.43 without Cr on BN, which was 2.2 eV too low. Three more were stopped unfinished.", "properties": {"electron barrier": {"bar": "missed, with an error in a change of substrate of 0.63 eV, against a bar of 0.40 and 1.31 for predicting no change", "least_change_taken_as_resolved": "0.65 eV"}, "hole barrier": {"bar": "missed, with an error in a change of substrate of 0.80 eV, against a bar of 0.40 and 1.71 for predicting no change", "least_change_taken_as_resolved": "0.8 eV"}}, "failed": {"a barrier's change between two metals on one substrate": "an error of 0.44 eV, against a bar of 0.40 and 0.38 for predicting no change", "work of separation": "an error in a change of 1.04 J/m², against a bar of 0.45 and 0.54 for predicting no change"}}, "known_limit": "Against measurements of liquid metals on crystals with a gap, this method's works of separation did worse than predicting no change. They are those of ideal, clean faces, and can be many times the measured ones, above all on diamond, SiC and nitrides.", "warnings": ["The 4f electrons of Nd are held in the core, as for a trivalent atom, by pslibrary's PAW files with an added f projector that was set by agreement with VASP.", "In real NdS₂, 4f levels can lie inside this gap, which may then be narrower, and neither code has them.", "Nothing tests how far the two crystals would react in time, or whether this interface could be grown. Other faces, endings or oxygen contents can give very different values."], "caution": "Some of these results are doubtful; see the notes after them.", "substrate": {"formula": "NdS2", "space_group": "P2_1/c", "lattice_lengths_A": [8.099, 4.035, 8.038], "face": "(100)", "cells_in_the_ending": 1, "outer_planes_before_relaxing": "S₂, Nd₂ at 0.7 Å, S₄ at 3.0 Å", "on_the_relaxed_bare_face": "each element's outermost atom lies at a depth of 0.0 Å for S and 0.8 Å for Nd", "hse06_gap_eV": 1.02, "r2scan_rvv10_gap_without_spin_orbit_coupling_eV": 0.57, "spin_orbit_coupling_included": true, "bare_ionisation_energy_eV": 6.01, "bare_electron_affinity_eV": 4.99}, "film": {"formula": "W2B", "space_group": "I4/mcm", "lattice_lengths_A": [5.542, 5.542, 4.753], "face": "(211)", "cells_in_the_ending": 1, "outer_planes_before_relaxing": "WB, W₂ at 0.5 Å, WB at 1.0 Å, WB at 2.3 Å", "on_the_relaxed_bare_face": "each element's outermost atom lies at a depth of 0.0 Å for B and 0.3 Å for W", "note": "The lattice lengths are the unstrained crystal's, and the bare levels the strained film's.", "bare_work_function_eV": 4.93}, "fit": "2 cells of W₂B(211) on 2 of NdS₂(100), with [11-3] along [010], in 64.9 Å² and 144 atoms; the film is strained by −0.5% and −1.9% in the plane and +1.0% along its normal", "values": {"electron_barrier_eV": -0.35, "hole_barrier_eV": 1.37, "work_of_separation_J_per_m2": 1.97, "shortest_distance_across_A": 2.44, "interface_dipole_eV": 0.29}, "standard_errors": {"electron_barrier_eV": 0.35, "hole_barrier_eV": 0.35, "interface_dipole_eV": 0.35}, "definitions": {"electron_barrier_eV": "The substrate's conduction edge less the Fermi level.", "hole_barrier_eV": "The Fermi level less the substrate's valence edge.", "work_of_separation_J_per_m2": "The energy to part the interface into two relaxed slabs, with the film still strained.", "shortest_distance_across_A": "The shortest distance between an atom of the substrate and one of the film.", "interface_dipole_eV": "How far joining raises the film's levels against the substrate's, from where a common vacuum level puts them.", "standard_errors": "Rough allowances for tied endings, a field in a slab, charge in r²SCAN's bands or a semimetal's gap on the k-mesh. They aren't statistical, and leave out the method's own error."}, "search": ["the learned potential PET-MAD, with D3's dispersion, relaxed 32 placings, and has a work of separation of 2.18 J/m² for this one", "NdS₂ ends, before relaxing and in one cell of its face, in S₂, Nd₂ at 0.7 Å, S₄ at 3.0 Å", "W₂B ends, before relaxing and in one cell of its face, in WB, W₂ at 0.5 Å, WB at 1.0 Å, WB at 2.3 Å", "the potential has no spin, and was given La in place of Nd"], "other_endings": [], "bonding": "shortest distance across 2.44 Å (W–S, the film's atom first); contacts within 1.17 times their covalent radii and 0.7 Å of both atoms' shortest: W–S 15.4 per nm² at 2.44–2.86 Å, B–Nd 4.6 per nm² at 2.75–3.33 Å, W–Nd 1.5 per nm² at 3.32 Å", "structure": {"cell_A": [[-8.07, 0.0, 0.0], [-4.035, -8.038, 0.0], [0.0, 0.0, 50.4]], "symbols": "S S Nd Nd S S S S Nd Nd S S S S Nd Nd S S S S Nd Nd S S S S Nd Nd S S S S Nd Nd S S S S Nd Nd S S S S Nd Nd S S S S Nd Nd S S S S Nd Nd S S S S Nd Nd S S S S Nd Nd S S B W W W W B B W W W W B B W W W W B B W W W W B B W W W W B B W W W W B B W W W W B B W W W W B B W W W W B B W W W W B B W W W W B B W W W W B", "substrate_atoms": 72, "positions_from_the_learned_potential_A": [[-7.0, -7.02, 7.12], [-7.13, -3.0, 7.12], [-4.87, -5.07, 7.95], [-5.22, -1.05, 7.95], [-6.67, -4.88, 10.19], [-7.45, -0.86, 10.19], [-5.43, -3.17, 10.23], [-4.66, -7.19, 10.23], [-7.22, -2.98, 12.5], [-6.9, -7.0, 12.5], [-5.09, -1.01, 13.24], [-5.0, -5.03, 13.24], [-7.02, -7.03, 15.4], [-7.11, -3.02, 15.4], [-4.89, -5.06, 16.14], [-5.2, -1.05, 16.14], [-6.68, -4.88, 18.35], [-7.44, -0.87, 18.35], [-5.43, -3.16, 18.39], [-4.66, -7.18, 18.39], [-7.22, -2.98, 20.6], [-6.9, -7.0, 20.6], [-5.09, -1.01, 21.34], [-5.0, -5.03, 21.34], [-7.02, -7.03, 23.49], [-7.11, -3.01, 23.49], [-4.89, -5.06, 24.24], [-5.2, -1.04, 24.24], [-6.72, -4.88, 26.5], [-7.42, -0.88, 26.61], [-5.5, -3.12, 26.51], [-4.63, -7.19, 26.6], [-7.21, -2.99, 28.82], [-6.78, -6.98, 28.66], [-4.88, -0.72, 29.92], [-4.96, -4.97, 29.31], [-11.03, -7.02, 7.12], [-3.09, -3.0, 7.12], [-8.9, -5.07, 7.95], [-1.18, -1.05, 7.95], [-2.64, -4.88, 10.19], [-3.42, -0.86, 10.19], [-9.46, -3.17, 10.23], [-8.69, -7.19, 10.23], [-3.18, -2.98, 12.5], [-10.94, -7.0, 12.5], [-1.05, -1.01, 13.24], [-9.03, -5.03, 13.24], [-11.05, -7.03, 15.4], [-3.07, -3.02, 15.4], [-8.92, -5.06, 16.14], [-1.17, -1.05, 16.14], [-2.64, -4.88, 18.35], [-3.41, -0.87, 18.35], [-9.46, -3.16, 18.39], [-8.7, -7.18, 18.39], [-3.18, -2.98, 20.6], [-10.94, -7.0, 20.6], [-1.05, -1.01, 21.34], [-9.03, -5.03, 21.34], [-11.05, -7.03, 23.49], [-3.07, -3.01, 23.49], [-8.92, -5.06, 24.24], [-1.17, -1.04, 24.24], [-2.59, -4.88, 26.55], [-3.44, -0.81, 26.51], [-9.41, -3.15, 26.59], [-8.74, -7.12, 26.6], [-3.36, -2.92, 28.54], [-10.92, -6.93, 28.8], [-1.3, -1.34, 29.6], [-8.94, -5.09, 30.03], [-2.39, -3.2, 43.28], [-6.6, -2.68, 43.08], [-3.85, -1.43, 42.94], [-1.11, -1.29, 42.81], [-4.39, -4.14, 42.59], [-6.75, -7.54, 42.85], [-4.2, -7.9, 41.14], [-2.38, -3.26, 40.98], [-7.72, -2.08, 40.76], [-4.98, -1.94, 40.7], [-2.28, -0.73, 40.39], [-4.46, -4.17, 40.22], [-10.24, -4.51, 38.97], [-6.31, -3.88, 38.83], [-3.58, -2.66, 38.5], [-8.99, -2.62, 38.46], [-4.25, -5.39, 38.1], [-2.24, -0.77, 37.93], [-8.23, -1.08, 36.82], [-10.26, -4.51, 36.64], [-5.54, -7.28, 36.28], [-4.87, -3.22, 36.23], [-2.16, -1.99, 35.9], [-4.26, -5.39, 35.77], [-3.99, -1.72, 34.49], [-8.19, -1.12, 34.4], [-3.45, -3.93, 34.04], [-6.82, -7.83, 33.99], [-6.08, -2.62, 33.75], [-2.24, -1.99, 33.55], [-7.85, -2.36, 32.23], [-4.09, -1.8, 32.09], [-1.3, -0.55, 31.89], [-4.72, -4.48, 31.72], [-1.88, -3.18, 31.52], [-6.22, -2.7, 31.53], [-8.44, -7.22, 43.28], [-4.59, -6.7, 43.08], [-9.9, -5.45, 42.94], [-7.16, -5.31, 42.81], [-6.41, -0.12, 42.59], [-8.77, -3.52, 42.85], [-6.22, -3.88, 41.14], [-8.43, -7.28, 40.98], [-5.7, -6.1, 40.76], [-11.03, -5.96, 40.7], [-8.33, -4.74, 40.39], [-6.48, -0.15, 40.22], [-4.19, -0.49, 38.97], [-4.29, -7.9, 38.83], [-9.63, -6.68, 38.5], [-6.97, -6.64, 38.46], [-6.27, -1.37, 38.1], [-8.29, -4.79, 37.93], [-6.22, -5.1, 36.82], [-4.2, -0.49, 36.64], [-7.55, -3.26, 36.28], [-10.93, -7.24, 36.24], [-8.21, -6.01, 35.92], [-6.28, -1.37, 35.77], [-10.06, -5.74, 34.54], [-6.16, -5.14, 34.4], [-9.53, -7.95, 34.04], [-8.83, -3.8, 34.0], [-4.08, -6.64, 33.74], [-8.3, -6.0, 33.62], [-5.85, -6.4, 32.16], [-10.17, -5.74, 32.2], [-7.38, -4.6, 31.92], [-6.65, -0.48, 31.77], [-8.03, -7.21, 31.63], [-4.09, -6.71, 31.51]], "relaxed_positions_A": [[-7.0, -7.02, 7.12], [-7.13, -3.0, 7.12], [-4.87, -5.07, 7.95], [-5.22, -1.05, 7.95], [-6.67, -4.88, 10.19], [-7.45, -0.86, 10.19], [-5.43, -3.17, 10.23], [-4.66, -7.19, 10.23], [-7.22, -2.98, 12.5], [-6.9, -7.0, 12.5], [-5.09, -1.01, 13.24], [-5.0, -5.03, 13.24], [-7.02, -7.03, 15.4], [-7.11, -3.02, 15.4], [-4.89, -5.06, 16.14], [-5.2, -1.05, 16.14], [-6.68, -4.88, 18.35], [-7.44, -0.87, 18.35], [-5.43, -3.16, 18.39], [-4.66, -7.18, 18.39], [-7.22, -2.98, 20.6], [-6.9, -7.0, 20.6], [-5.09, -1.01, 21.34], [-5.0, -5.03, 21.34], [-7.02, -7.03, 23.49], [-7.11, -3.01, 23.49], [-4.89, -5.06, 24.24], [-5.2, -1.04, 24.24], [-6.76, -4.89, 26.43], [-7.41, -0.89, 26.55], [-5.55, -3.12, 26.47], [-4.6, -7.2, 26.56], [-7.23, -2.99, 28.88], [-6.76, -7.01, 28.62], [-4.85, -0.67, 29.77], [-4.96, -4.96, 29.18], [-11.03, -7.02, 7.12], [-3.09, -3.0, 7.12], [-8.9, -5.07, 7.95], [-1.18, -1.05, 7.95], [-2.64, -4.88, 10.19], [-3.42, -0.86, 10.19], [-9.46, -3.17, 10.23], [-8.69, -7.19, 10.23], [-3.18, -2.98, 12.5], [-10.94, -7.0, 12.5], [-1.05, -1.01, 13.24], [-9.03, -5.03, 13.24], [-11.05, -7.03, 15.4], [-3.07, -3.02, 15.4], [-8.92, -5.06, 16.14], [-1.17, -1.05, 16.14], [-2.64, -4.88, 18.35], [-3.41, -0.87, 18.35], [-9.46, -3.16, 18.39], [-8.7, -7.18, 18.39], [-3.18, -2.98, 20.6], [-10.94, -7.0, 20.6], [-1.05, -1.01, 21.34], [-9.03, -5.03, 21.34], [-11.05, -7.03, 23.49], [-3.07, -3.01, 23.49], [-8.92, -5.06, 24.24], [-1.17, -1.04, 24.24], [-2.6, -4.86, 26.49], [-3.44, -0.79, 26.44], [-9.4, -3.12, 26.54], [-8.74, -7.11, 26.53], [-3.42, -2.89, 28.45], [-10.93, -6.87, 28.8], [-1.34, -1.38, 29.47], [-8.91, -5.12, 29.88], [-2.4, -3.22, 43.18], [-6.61, -2.7, 42.97], [-3.86, -1.45, 42.84], [-1.12, -1.31, 42.7], [-4.4, -4.16, 42.49], [-6.76, -7.56, 42.74], [-4.21, -7.92, 41.03], [-2.39, -3.28, 40.87], [-7.72, -2.1, 40.65], [-4.99, -1.96, 40.59], [-2.29, -0.75, 40.29], [-4.47, -4.19, 40.12], [-10.25, -4.53, 38.87], [-6.32, -3.9, 38.73], [-3.59, -2.68, 38.4], [-8.99, -2.64, 38.35], [-4.26, -5.41, 38.0], [-2.25, -0.79, 37.82], [-8.24, -1.1, 36.71], [-10.27, -4.53, 36.54], [-5.54, -7.29, 36.18], [-4.87, -3.26, 36.12], [-2.16, -2.0, 35.76], [-4.22, -5.42, 35.62], [-4.02, -1.73, 34.37], [-8.18, -1.17, 34.27], [-3.44, -3.93, 33.93], [-6.8, -7.86, 33.85], [-6.07, -2.63, 33.63], [-2.22, -2.02, 33.4], [-7.86, -2.39, 32.09], [-4.07, -1.83, 31.96], [-1.27, -0.58, 31.78], [-4.68, -4.5, 31.6], [-1.86, -3.2, 31.36], [-6.18, -2.72, 31.41], [-8.45, -7.24, 43.18], [-4.6, -6.72, 42.97], [-9.91, -5.47, 42.84], [-7.17, -5.33, 42.7], [-6.42, -0.14, 42.49], [-8.78, -3.54, 42.74], [-6.23, -3.9, 41.03], [-8.44, -7.3, 40.87], [-5.71, -6.12, 40.65], [-11.04, -5.98, 40.59], [-8.34, -4.76, 40.29], [-6.49, -0.17, 40.12], [-4.19, -0.51, 38.87], [-4.3, -7.92, 38.73], [-9.64, -6.7, 38.4], [-6.98, -6.66, 38.35], [-6.28, -1.39, 38.0], [-8.3, -4.81, 37.82], [-6.22, -5.12, 36.71], [-4.21, -0.51, 36.54], [-7.56, -3.27, 36.18], [-10.93, -7.28, 36.13], [-8.19, -6.01, 35.78], [-6.25, -1.41, 35.64], [-10.09, -5.75, 34.44], [-6.15, -5.18, 34.28], [-9.53, -7.95, 33.93], [-8.83, -3.82, 33.86], [-4.07, -6.67, 33.63], [-8.3, -6.03, 33.51], [-5.83, -6.43, 31.98], [-10.16, -5.74, 32.08], [-7.34, -4.65, 31.84], [-6.62, -0.51, 31.63], [-7.99, -7.24, 31.56], [-4.05, -6.73, 31.39]], "largest_force_eV_per_A": 0.033}, "notes_on_the_results": {"warnings": ["The Fermi level has reached r²SCAN's own conduction band, whose carriers hold it back, so the barriers are less sure. The edges are read just behind the relaxed atoms.", "A negative barrier's size isn't reliable, since the edges were corrected after the charge had settled, and the k-mesh misses the band's extremum. It means that there is little or no barrier, and that the other is about the gap."]}, "run_times": ["structure search with the learned potential PET-MAD and D3 (144 atoms): 353 s on 16 vCPUs (AMD EPYC).", "r²SCAN+rVV10 potentials and edges of a bulk crystal in our DFT code (12 atoms): 9 s on 16 vCPUs (AMD EPYC).", "HSE06 band edges of a bulk crystal in our DFT code (12 atoms): 29 s on 16 vCPUs (AMD EPYC).", "r²SCAN+rVV10 relaxation of a slab in our DFT code, 3 runs (72 to 144 atoms): 81 to 705 s each on 16 vCPUs (Intel Xeon).", "r²SCAN+rVV10 single point of a slab in our DFT code (144 atoms): 173 s on 60 vCPUs (AMD EPYC).", "r²SCAN+rVV10 single point of a slab in our DFT code, 2 runs (72 atoms): 193 to 211 s each on 16 vCPUs (Intel Xeon)."]}